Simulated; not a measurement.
{"material": "P2₁2₁2₁ BaGeO₃(001) on I-42d CdSnAs₂(110)", "family": "junctions of semiconductors and insulators", "design": {"substrate": "CdSnAs2", "film": "BaGeO3", "fit": 1}, "method": "One abrupt interface between two stoichiometric slabs in vacuum, at 0 K, with the film strained to the substrate. Indices are on the axes of each space group's standard setting. Each crystal was relaxed beforehand in r²SCAN+rVV10 in VASP. The learned potential PET-MAD ranked its faces and endings, and with D3 chose the arrangement, and but for magnetic metals and some other magnets set the film's thinning and inner displacements and each slab's far face, which DFT holds as they are. r²SCAN+rVV10 in our DFT code (PAW, 480 eV, dipole correction) relaxed up to 6 Å on each side of the interface, and the same atoms of each slab alone, for up to three pairs of endings. The values are those of the pair with the highest work of separation less the cost of its two cuts, which is the potential's. Band edges are those of the unstrained bulk crystals in HSE06, plus any spin–orbit shift, lined up by the atoms' potentials in each slab's middle, and followed to the interface along any field there. The spin–orbit shifts of CdSnAs₂ are HSE06's own, on that build. They're how far the whole zone's edges move, against the mean potential, when the coupling is turned on. The spin–orbit shifts of BaGeO₃ are from r²SCAN in VASP.", "check_against_measurements": {"summary": "The valence offsets were compared with published measurements on 103 pairs, whatever face was measured, and the conduction offsets on 40, many of them derived from measured gaps. They were 0.91 and 0.93 eV off (root mean square). Half of the valence offsets were within 0.38 eV, but 19 missed by over 1 eV, and the worst by 3.9 eV. Sorted afterwards, those with a face that is said to be made neutral by a partly filled plane, or with a warning of a field, did no better than predicting no change, and those with a gap of over 6 eV were about 1.2 eV off. The work and the dipole are unchecked. About a fifth of the library was added after this comparison: most of its magnets, ordered alloys and semimetals, every crystal of over 24 atoms, and those with Pr, Nd or a noble gas.", "properties": {"valence offset": {"bar": "missed, with a mean error in a change of 0.92 eV, against a bar of 0.35 and 1.76 for predicting no change", "least_change_taken_as_resolved": "0.95 eV"}, "conduction offset": {"bar": "missed, with a mean error in a change of 0.70 eV, against a bar of 0.35 and 1.42 for predicting no change", "least_change_taken_as_resolved": "0.95 eV"}}}, "known_limit": "Our DFT code often warns that a k-mesh, which is shifted off Γ, lacks the crystal's symmetry. For 107 bulk crystals with that warning, the HSE06 gaps were within 0.1 eV of VASP's. Its effect on the slabs is untested.", "warnings": ["Nothing tests how far the two crystals would react in time, or whether this interface could be grown. Other faces, endings or oxygen contents can give very different values."], "caution": "Some of these results are doubtful; see the notes after them.", "substrate": {"formula": "CdSnAs2", "space_group": "I-42d", "lattice_lengths_A": [6.121, 6.121, 11.989], "face": "(110)", "cells_in_the_ending": 1, "outer_planes_before_relaxing": "CdSnAs₂, CdSnAs₂ at 2.2 Å", "on_the_relaxed_bare_face": "each element's outermost atom lies at a depth of 0.0 Å for As, 0.9 Å for Cd and 0.9 Å for Sn", "hse06_gap_eV": 0.18, "r2scan_rvv10_gap_without_spin_orbit_coupling_eV": 0.05, "spin_orbit_coupling_included": true, "bare_ionisation_energy_eV": 5.08, "bare_electron_affinity_eV": 4.91}, "film": {"formula": "BaGeO3", "space_group": "P2_12_12_1", "lattice_lengths_A": [4.594, 5.7, 12.793], "face": "(001)", "cells_in_the_ending": 1, "outer_planes_before_relaxing": "O, Ba at 0.5 Å, GeO at 1.2 Å, O at 1.6 Å", "on_the_relaxed_bare_face": "each element's outermost atom lies at a depth of 0.0 Å for O, 0.4 Å for Ba and 1.2 Å for Ge", "note": "The lattice lengths are the unstrained crystal's, and the bare levels the strained film's.", "hse06_gap_eV": 5.5, "r2scan_rvv10_gap_without_spin_orbit_coupling_eV": 4.32, "spin_orbit_coupling_included": true, "bare_ionisation_energy_eV": 6.65, "bare_electron_affinity_eV": 1.15}, "fit": "4 cells of BaGeO₃(001) on 2 of CdSnAs₂(110), with [1-10] along [1-11], in 103.8 Å² and 208 atoms; the film is strained by +1.6% and −2.5% in the plane and +0.6% along its normal", "values": {"valence_offset_eV": -3.15, "conduction_offset_eV": 2.18, "work_of_separation_J_per_m2": 0.43, "shortest_distance_across_A": 2.11, "interface_dipole_eV": -1.58, "alignment": "straddling (type I), with the lower conduction edge in CdSnAs₂ and the higher valence edge in CdSnAs₂"}, "standard_errors": {}, "definitions": {"valence_offset_eV": "The film's valence edge less the substrate's.", "conduction_offset_eV": "The film's conduction edge less the substrate's.", "work_of_separation_J_per_m2": "The energy to part the interface into two relaxed slabs, with the film still strained.", "shortest_distance_across_A": "The shortest distance between an atom of the substrate and one of the film.", "interface_dipole_eV": "How far joining raises the film's levels against the substrate's, from where a common vacuum level puts them."}, "search": ["the learned potential PET-MAD, with D3's dispersion, relaxed 32 placings, and has a work of separation of 0.43 J/m² for this one", "CdSnAs₂ ends, before relaxing and in one cell of its face, in CdSnAs₂, CdSnAs₂ at 2.2 Å", "BaGeO₃ ends, before relaxing and in one cell of its face, in O, Ba at 0.5 Å, GeO at 1.2 Å, O at 1.6 Å", "BaGeO₃ is chiral, and the search may have laid it in either hand"], "other_endings": [], "bonding": "shortest distance across 2.11 Å (O–Sn, the film's atom first); contacts within 1.17 times their covalent radii and 0.7 Å of both atoms' shortest: O–Sn 1.0 per nm² at 2.11 Å, O–Cd 1.0 per nm² at 2.41 Å, Ba–As 2.9 per nm² at 3.22–3.41 Å, Ba–Sn 1.0 per nm² at 3.91 Å", "structure": {"cell_A": [[7.394, 0.0, 0.0], [2.741, 14.036, 0.0], [0.0, 0.0, 56.0]], "symbols": "As Cd Sn As As Cd Sn As As Cd Sn As As Cd Sn As As Cd Sn As As Cd Sn As As Cd Sn As As Cd Sn As As Cd Sn As As Cd Sn As As Cd Sn As As Cd Sn As As Cd Sn As As Cd Sn As As Cd Sn As As Cd Sn As As Cd Sn As As Cd Sn As As Cd Sn As As Cd Sn As As Cd Sn As As Cd Sn As O Ba O Ge O O Ge O Ba O O Ba O Ge O O Ge O Ba O O Ba O Ge O O Ge O Ba O O Ba O Ge O O Ge O Ba O O Ba O Ge O O Ge O Ba O O Ba O Ge O O Ge O Ba O O Ba O Ge O O Ge O Ba O O Ba O Ge O O Ge O Ba O O Ba O Ge O O Ge O Ba O O Ba O Ge O O Ge O Ba O O Ba O Ge O O Ge O Ba O O Ba O Ge O O Ge O Ba O", "substrate_atoms": 88, "positions_from_the_learned_potential_A": [[2.46, 6.3, 7.15], [2.22, 3.85, 8.0], [4.64, 7.2, 8.01], [7.24, 2.71, 7.42], [6.32, 6.18, 9.7], [1.46, 6.98, 9.53], [6.2, 3.55, 9.66], [3.75, 2.62, 9.74], [7.42, 2.66, 11.83], [5.05, 7.03, 11.88], [2.51, 3.5, 11.86], [2.56, 6.13, 11.84], [3.74, 2.62, 13.99], [6.23, 3.51, 14.01], [1.37, 7.02, 14.01], [6.29, 6.16, 14.03], [2.6, 6.16, 16.16], [2.53, 3.51, 16.18], [5.07, 7.02, 16.18], [7.43, 2.62, 16.2], [6.27, 6.13, 18.32], [1.37, 7.02, 18.34], [6.23, 3.51, 18.34], [3.76, 2.65, 18.36], [7.46, 2.65, 20.49], [5.07, 7.02, 20.51], [2.53, 3.51, 20.51], [2.57, 6.13, 20.53], [3.74, 2.62, 22.65], [6.23, 3.51, 22.67], [1.37, 7.02, 22.67], [6.29, 6.16, 22.69], [2.56, 6.19, 24.84], [2.51, 3.55, 24.76], [5.05, 7.04, 24.81], [7.44, 2.63, 24.84], [6.29, 6.11, 26.92], [8.76, 7.06, 27.07], [6.22, 3.47, 27.02], [3.81, 2.47, 26.81], [7.44, 2.8, 29.24], [7.41, 0.1, 29.16], [2.25, 3.8, 28.32], [2.34, 6.09, 29.36], [7.53, 13.32, 7.15], [7.29, 10.86, 8.0], [6.97, 0.18, 8.01], [4.92, 9.73, 7.42], [4.0, 13.2, 9.7], [6.53, 14.0, 9.53], [3.87, 10.57, 9.66], [8.81, 9.63, 9.74], [5.09, 9.68, 11.83], [7.38, 0.01, 11.88], [7.58, 10.52, 11.86], [7.63, 13.15, 11.84], [8.8, 9.63, 13.99], [3.9, 10.53, 14.01], [6.44, 14.04, 14.01], [3.97, 13.18, 14.03], [7.66, 13.18, 16.16], [7.6, 10.53, 16.18], [2.74, 14.04, 16.18], [5.11, 9.63, 16.2], [3.94, 13.14, 18.32], [6.44, 14.04, 18.34], [3.9, 10.53, 18.34], [8.83, 9.67, 18.36], [5.13, 9.67, 20.49], [2.74, 14.04, 20.51], [7.6, 10.53, 20.51], [7.64, 13.14, 20.53], [8.8, 9.63, 22.65], [3.9, 10.53, 22.67], [6.44, 14.04, 22.67], [3.97, 13.18, 22.69], [7.72, 13.11, 24.77], [7.6, 10.45, 24.9], [0.04, 0.0, 24.87], [5.06, 9.66, 24.86], [4.01, 13.15, 27.03], [6.57, 13.84, 27.0], [3.78, 10.54, 27.0], [8.69, 9.69, 27.21], [4.89, 9.71, 29.19], [4.57, 7.14, 28.56], [7.26, 10.86, 29.21], [7.56, 13.37, 29.33], [6.59, 13.36, 48.85], [9.3, 12.46, 48.43], [4.33, 11.53, 47.87], [5.83, 12.36, 47.7], [1.25, 0.48, 47.36], [5.84, 13.04, 46.01], [2.03, 0.44, 45.74], [8.92, 12.27, 45.68], [3.96, 11.2, 44.93], [1.0, 0.03, 44.43], [3.01, 10.57, 42.55], [1.75, 0.85, 42.05], [5.12, 12.36, 41.4], [3.63, 11.51, 41.25], [9.8, 12.8, 40.92], [3.57, 10.75, 39.61], [9.03, 12.84, 39.29], [2.16, 1.0, 39.15], [5.47, 12.61, 38.47], [2.66, 13.31, 37.98], [6.35, 13.17, 35.93], [9.25, 12.48, 35.6], [4.19, 11.44, 34.82], [5.67, 12.3, 34.62], [1.1, 0.38, 34.33], [5.68, 13.04, 32.97], [1.84, 0.43, 32.66], [8.86, 12.38, 32.74], [3.81, 11.18, 32.05], [3.54, 13.97, 31.38], [0.84, 2.83, 48.85], [3.55, 1.93, 48.43], [5.97, 1.01, 47.87], [7.47, 1.83, 47.7], [5.63, 3.98, 47.36], [7.49, 2.52, 46.01], [6.41, 3.95, 45.74], [3.16, 1.74, 45.68], [5.61, 0.68, 44.93], [5.38, 3.54, 44.43], [4.65, 0.04, 42.55], [6.13, 4.36, 42.05], [6.76, 1.83, 41.4], [5.27, 0.98, 41.25], [4.05, 2.28, 40.92], [5.21, 0.22, 39.61], [3.28, 2.31, 39.29], [6.55, 4.51, 39.15], [7.11, 2.08, 38.47], [4.3, 2.78, 37.98], [0.73, 2.62, 36.04], [3.46, 1.92, 35.61], [5.84, 1.0, 34.96], [7.38, 1.75, 34.75], [5.72, 4.03, 34.58], [7.42, 2.51, 33.12], [6.34, 3.96, 32.86], [2.95, 1.74, 32.67], [5.38, 0.8, 32.14], [5.11, 3.49, 31.79], [5.22, 6.34, 48.85], [7.93, 5.44, 48.43], [2.96, 4.51, 47.87], [4.46, 5.34, 47.7], [2.62, 7.49, 47.36], [4.47, 6.03, 46.01], [3.4, 7.45, 45.74], [7.55, 5.25, 45.68], [2.59, 4.18, 44.93], [2.37, 7.05, 44.43], [1.64, 3.55, 42.55], [3.12, 7.87, 42.05], [3.75, 5.34, 41.4], [2.26, 4.49, 41.25], [8.43, 5.79, 40.92], [2.2, 3.73, 39.61], [7.66, 5.82, 39.29], [3.53, 8.02, 39.15], [4.1, 5.59, 38.47], [1.28, 6.29, 37.98], [5.16, 6.26, 36.17], [7.96, 5.41, 35.63], [2.98, 4.54, 34.96], [4.52, 5.33, 34.87], [2.9, 7.75, 34.66], [4.62, 6.13, 33.26], [3.54, 7.56, 32.96], [7.51, 5.21, 32.74], [2.57, 4.26, 32.16], [2.28, 7.06, 31.94], [2.21, 9.85, 48.85], [4.92, 8.95, 48.43], [7.34, 8.02, 47.87], [8.84, 8.85, 47.7], [7.0, 11.0, 47.36], [8.86, 9.54, 46.01], [7.78, 10.96, 45.74], [4.53, 8.76, 45.68], [6.98, 7.69, 44.93], [6.75, 10.56, 44.43], [6.02, 7.06, 42.55], [7.51, 11.38, 42.05], [8.13, 8.85, 41.4], [6.64, 8.0, 41.25], [5.42, 9.3, 40.92], [6.58, 7.24, 39.61], [4.65, 9.33, 39.29], [7.92, 11.53, 39.15], [8.48, 9.1, 38.47], [5.67, 9.8, 37.98], [9.15, 9.88, 36.13], [5.17, 8.96, 35.58], [7.45, 7.9, 34.72], [8.89, 8.85, 34.78], [6.82, 10.94, 34.18], [9.03, 9.68, 33.19], [7.87, 10.99, 32.74], [4.69, 8.82, 32.7], [7.1, 7.58, 32.01], [7.18, 10.34, 31.26]], "relaxed_positions_A": [[2.46, 6.3, 7.15], [2.22, 3.85, 8.0], [4.64, 7.2, 8.01], [7.24, 2.71, 7.42], [6.32, 6.18, 9.7], [1.46, 6.98, 9.53], [6.2, 3.55, 9.66], [3.75, 2.62, 9.74], [7.42, 2.66, 11.83], [5.05, 7.03, 11.88], [2.51, 3.5, 11.86], [2.56, 6.13, 11.84], [3.74, 2.62, 13.99], [6.23, 3.51, 14.01], [1.37, 7.02, 14.01], [6.29, 6.16, 14.03], [2.6, 6.16, 16.16], [2.53, 3.51, 16.18], [5.07, 7.02, 16.18], [7.43, 2.62, 16.2], [6.27, 6.13, 18.32], [1.37, 7.02, 18.34], [6.23, 3.51, 18.34], [3.76, 2.65, 18.36], [7.46, 2.65, 20.49], [5.07, 7.02, 20.51], [2.53, 3.51, 20.51], [2.57, 6.13, 20.53], [3.74, 2.62, 22.65], [6.23, 3.51, 22.67], [1.37, 7.02, 22.67], [6.29, 6.16, 22.69], [2.57, 6.17, 24.82], [2.51, 3.52, 24.78], [5.05, 7.04, 24.8], [7.42, 2.62, 24.86], [6.28, 6.13, 26.92], [8.77, 7.06, 27.01], [6.21, 3.5, 27.02], [3.82, 2.46, 26.85], [7.42, 2.84, 29.25], [7.39, 0.14, 29.14], [2.24, 3.82, 28.32], [2.32, 6.12, 29.34], [7.53, 13.32, 7.15], [7.29, 10.86, 8.0], [6.97, 0.18, 8.01], [4.92, 9.73, 7.42], [4.0, 13.2, 9.7], [6.53, 14.0, 9.53], [3.87, 10.57, 9.66], [8.81, 9.63, 9.74], [5.09, 9.68, 11.83], [7.38, 0.01, 11.88], [7.58, 10.52, 11.86], [7.63, 13.15, 11.84], [8.8, 9.63, 13.99], [3.9, 10.53, 14.01], [6.44, 14.04, 14.01], [3.97, 13.18, 14.03], [7.66, 13.18, 16.16], [7.6, 10.53, 16.18], [2.74, 14.04, 16.18], [5.11, 9.63, 16.2], [3.94, 13.14, 18.32], [6.44, 14.04, 18.34], [3.9, 10.53, 18.34], [8.83, 9.67, 18.36], [5.13, 9.67, 20.49], [2.74, 14.04, 20.51], [7.6, 10.53, 20.51], [7.64, 13.14, 20.53], [8.8, 9.63, 22.65], [3.9, 10.53, 22.67], [6.44, 14.04, 22.67], [3.97, 13.18, 22.69], [7.72, 13.11, 24.75], [7.59, 10.45, 24.9], [0.04, -0.0, 24.87], [5.04, 9.65, 24.87], [3.99, 13.15, 27.02], [6.58, 13.81, 26.99], [3.77, 10.54, 27.0], [8.68, 9.69, 27.23], [4.87, 9.72, 29.2], [4.56, 7.15, 28.58], [7.23, 10.86, 29.2], [7.54, 13.37, 29.34], [6.58, 13.38, 48.85], [9.29, 12.48, 48.42], [4.32, 11.55, 47.86], [5.82, 12.38, 47.69], [1.24, 0.5, 47.35], [5.83, 13.06, 46.0], [2.02, 0.46, 45.73], [8.9, 12.29, 45.67], [3.95, 11.22, 44.92], [0.99, 0.05, 44.42], [2.99, 10.59, 42.54], [1.74, 0.87, 42.05], [5.11, 12.38, 41.39], [3.62, 11.53, 41.24], [9.79, 12.82, 40.91], [3.55, 10.77, 39.6], [9.02, 12.86, 39.28], [2.15, 1.02, 39.15], [5.46, 12.63, 38.46], [2.64, 13.33, 37.98], [6.36, 13.15, 35.93], [9.25, 12.48, 35.6], [4.19, 11.42, 34.82], [5.67, 12.29, 34.62], [1.1, 0.38, 34.34], [5.68, 13.04, 32.98], [1.84, 0.44, 32.68], [8.85, 12.38, 32.77], [3.8, 11.2, 32.04], [3.52, 13.99, 31.41], [0.82, 2.85, 48.85], [3.54, 1.95, 48.42], [5.96, 1.03, 47.86], [7.46, 1.85, 47.69], [5.62, 4.0, 47.35], [7.47, 2.54, 46.0], [6.4, 3.97, 45.73], [3.15, 1.76, 45.67], [5.59, 0.69, 44.92], [5.37, 3.56, 44.42], [4.63, 0.06, 42.54], [6.12, 4.38, 42.05], [6.75, 1.85, 41.39], [5.26, 1.0, 41.24], [4.04, 2.3, 40.91], [5.2, 0.24, 39.6], [3.26, 2.33, 39.28], [6.53, 4.53, 39.15], [7.1, 2.1, 38.46], [4.28, 2.8, 37.98], [0.74, 2.63, 36.05], [3.46, 1.92, 35.61], [5.85, 1.0, 34.99], [7.39, 1.75, 34.78], [5.72, 4.03, 34.59], [7.43, 2.51, 33.15], [6.35, 3.96, 32.87], [2.96, 1.74, 32.71], [5.4, 0.79, 32.15], [5.12, 3.49, 31.8], [5.21, 6.36, 48.85], [7.92, 5.46, 48.42], [2.95, 4.53, 47.86], [4.45, 5.36, 47.69], [2.61, 7.51, 47.35], [4.46, 6.05, 46.0], [3.39, 7.47, 45.73], [7.53, 5.27, 45.67], [2.58, 4.2, 44.92], [2.36, 7.07, 44.42], [1.62, 3.57, 42.54], [3.11, 7.89, 42.05], [3.74, 5.36, 41.39], [2.25, 4.51, 41.24], [8.42, 5.81, 40.91], [2.18, 3.75, 39.6], [7.64, 5.84, 39.28], [3.52, 8.04, 39.15], [4.09, 5.61, 38.46], [1.27, 6.31, 37.98], [5.18, 6.27, 36.18], [7.97, 5.41, 35.62], [2.99, 4.55, 35.0], [4.53, 5.34, 34.89], [2.92, 7.77, 34.67], [4.63, 6.14, 33.28], [3.55, 7.56, 32.97], [7.52, 5.21, 32.76], [2.58, 4.25, 32.18], [2.29, 7.04, 31.97], [2.2, 9.87, 48.85], [4.91, 8.97, 48.42], [7.33, 8.04, 47.86], [8.83, 8.87, 47.69], [6.99, 11.02, 47.35], [8.84, 9.55, 46.0], [7.77, 10.98, 45.73], [4.52, 8.78, 45.67], [6.96, 7.71, 44.92], [6.74, 10.57, 44.42], [6.0, 7.08, 42.54], [7.49, 11.4, 42.05], [8.12, 8.87, 41.39], [6.63, 8.02, 41.24], [5.41, 9.31, 40.91], [6.57, 7.26, 39.6], [4.63, 9.35, 39.28], [7.9, 11.55, 39.15], [8.47, 9.12, 38.46], [5.65, 9.82, 37.98], [9.12, 9.88, 36.13], [5.2, 8.96, 35.56], [7.46, 7.89, 34.7], [8.89, 8.85, 34.78], [6.81, 10.93, 34.16], [9.04, 9.68, 33.19], [7.88, 10.98, 32.74], [4.69, 8.82, 32.69], [7.11, 7.58, 31.99], [7.23, 10.32, 31.25]], "largest_force_eV_per_A": 0.065}, "notes_on_the_results": {"warnings": ["The comparison with measurements had no search of the whole zone, and took every spin–orbit shift from r²SCAN, so it doesn't test how the edges of CdSnAs₂ are found here."]}, "run_times": ["structure search with the learned potential PET-MAD and D3 (208 atoms): 508 s on 16 vCPUs (AMD EPYC).", "r²SCAN+rVV10 potentials and edges of a bulk crystal in our DFT code, 2 runs (8 to 20 atoms): 7 to 19 s each on 16 vCPUs (AMD EPYC).", "HSE06 band edges of a bulk crystal in our DFT code (8 atoms): 13 s on 16 vCPUs (AMD EPYC).", "HSE06 band edges of a bulk crystal in our DFT code (20 atoms): 12 s on 60 vCPUs (AMD EPYC).", "r²SCAN+rVV10 relaxation of a slab in our DFT code, 3 runs (88 to 208 atoms): 63 to 874 s each on 16 vCPUs (AMD EPYC).", "r²SCAN+rVV10 single point of a slab in our DFT code, 3 runs (88 to 208 atoms): 53 to 647 s each on 16 vCPUs (AMD EPYC).", "HSE06 band edges of CdSnAs₂, at listed points and over the zone, in our DFT code (8 atoms): 20 s on 16 vCPUs (Intel Xeon).", "HSE06 band edges of CdSnAs₂ over the zone, without and with spin–orbit coupling, each started from r²SCAN, in our DFT code (8 atoms): 168 s on 16 vCPUs (Intel Xeon).", "HSE06 band edges of BaGeO₃, at listed points and over the zone, in our DFT code (20 atoms): 22 s on 16 vCPUs (AMD EPYC)."]}